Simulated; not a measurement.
{"reaction": "MoOF4 + AlCl3 → MoOClF3 + AlCl2F", "what": "Exchange of ligands in the gas: F on Mo changes places with Cl on the Al of AlCl3.", "about": "One reaction of two uncharged molecules in the gas. The first is a precursor for atomic layer or chemical vapour deposition, a fragment of one or the product of its earlier exchanges, and the other a co-reactant, etchant, by-product or radical that it may meet. Such reactions run where doses overlap, and are only analogues of those on a surface. The reaction was listed by rule, so the same pair may react faster in another way, and its molecules may never have been made. Each is taken as a monomer, though some, such as BH3 and many of Al's, dimerise. Formulas show which atoms are joined, and no multiple bonds.", "method": {"program": "PySCF 2.15.1, in Gaussian basis sets with density fitting. Elements beyond Kr have scalar-relativistic core potentials, and lighter ones no relativity.", "search": "The learned potential OrbMol-v2 searched each molecule's shapes, conformers and spins. It sought the path from random guesses with the bonds half made, and by drawing the free molecules together, and followed each saddle down on both sides. Isomers of one complex are taken to interconvert freely.", "structures": "The lowest few forms of each molecule and the lowest path's saddles were relaxed in ωB97X-D3(BJ), in def2-TZVP with def2-SVP on C and H. So were that path's intermediates, and the reactants' complex and the deepest one where the potential binds them by over 34 kJ/mol, in one whole spin. That functional also gave the harmonic vibrations (by finite differences), the dipoles, the Mayer bond orders and the Hirshfeld charges, whose free atoms are spherical, spin-restricted Hartree–Fock ones. A structure that is marked as repeated is ωB97X-V's instead, as are its vibrations.", "energies": "Single points on those structures in def2-TZVPD, with no counterpoise correction. ωB97M-V is the main method, and each molecule has the spin that is lowest in it. Open shells are unrestricted, and so is a singlet saddle, pair's complex or molecule with a partly filled d shell, where ωB97X-D3(BJ) finds that lower. Those states were tested for stability only in that functional, from which the others start. The d⁰ molecules of Cr, Ru and Os were tested too, unless a doubt says otherwise, but are taken as open shells only where all four functionals prefer that by 8 kJ/mol or more, since exact exchange favours it. Other singlet molecules are restricted and untested. r²SCAN has no exact exchange, and usually puts barriers too low. Spin–orbit coupling is left out, but for the levels of free O, OH and halogen atoms, which are from separate first-order PBE0 runs in our DFT code.", "CCSD(T)": "On restricted Hartree–Fock orbitals with a frozen core, in def2-TZVPP, plus MP2's change on going to def2-QZVPP. It isn't extrapolated to a complete basis. Transition metals' outer s and p shells, and the d shells of Ga to Br and In to I, are correlated in these valence bases with no counterpoise correction, which overbinds their saddles and complexes (by up to 26 kJ/mol, or 39%, in a few tests in MP2).", "thermal_terms": "Ideal gases at 1 bar, of rigid rotors with unscaled harmonic vibrations, each in one conformer. The entropy of modes under about 100 cm⁻¹ is damped by Grimme's formula. All the methods share these terms.", "rates": "Transition-state theory from the free reactants over each saddle, with Eckart's tunnelling. That is in series with their meeting, as hard spheres 5 Å across, and with the products' parting, by detailed balance with such a meeting (or for a single product, with its falling apart at kT/h). They're forward rates, in the limit of high pressure, with any complex in a steady state. An error of 10 kJ/mol changes one eightfold at 300 °C. The shared entropies' error can be tenfold too, and isn't in the spread."}, "known_errors": ["Against measurements on small molecules, ωB97M-V missed three of our five marks. Its reaction enthalpies are off by 7 kJ/mol on average (8%) in 27 cases with no transition metal, which passed, and by 20 (24%) in 14 with one, which missed. Its 16 rates of abstraction are off threefold on average, which passed. Its 12 other rates are off twentyfold, and their changes between like cases by 106%, which missed. The worst are its only two of transition metals: Ti(NMe2)4 with NH3 is ten million times too slow, for no known reason, and Fe(CO)4 with H2, which changes spin, 20,000 times too fast. Its 20 activation energies are off by 7 kJ/mol (42%), which missed. In that order CCSD(T), which lacks that Ti case, is off by 6%, 16%, elevenfold, eightfold and 21%. Four more cases have no calculated rate. Nearly all the rates are of silanes and germanes, and none is of Mo, W, Ru, Rh or Ir, nor of an exchange between centres, a silylation, an addition to an oxo or a transfer of O.", "In 47 random cases with a rate, most of them small, a separate search from other random starts gave one over ten times higher in 1 (2%), by 300,000 times, and over ten times lower in 2.", "DFT refines only the potential's lowest saddle for a stage, unless that fails. "], "molecules": {"MoOF4": {"spin": "singlet", "reacting_bonds": ["Mo–F 1.84 Å, order 0.90"], "charges_e": ["Mo +1.13"], "dipole_D": 0.24, "symmetry_number": 4}, "AlCl3": {"spin": "singlet", "reacting_bonds": ["Al–Cl 2.07 Å, order 1.27"], "charges_e": ["Al +0.54"], "dipole_D": 0.0, "symmetry_number": 6}, "MoOClF3": {"spin": "singlet", "reacting_bonds": ["Mo–Cl 2.26 Å, order 1.08"], "charges_e": ["Mo +1.05"], "dipole_D": 0.51, "symmetry_number": 1}, "AlCl2F": {"spin": "singlet", "reacting_bonds": ["Al–F 1.64 Å, order 1.15"], "charges_e": ["Al +0.64"], "dipole_D": 0.42, "symmetry_number": 2}}, "reaction_enthalpy_at_298_K_kJ_mol": {"ωB97M-V": -1.8, "PW6B95-D3(BJ)": -8.6, "PBE0-D3(BJ)": -4.8, "r²SCAN-D4": -4.0, "CCSD(T)": -11.5, "range": "9.7 kJ/mol, of values near zero", "signs": "too near zero to tell"}, "of_which_zero_point_kJ_mol": -0.1, "reaction_entropy_at_298_K_J_mol_K": 20.0, "ωB97M-V_reaction_free_energy_at_1_bar_kJ_mol": {"100 °C": -9.3, "200 °C": -11.3, "300 °C": -13.3, "400 °C": -15.3}, "paths": [{"whole_spin": "singlet", "tries": 64, "path": "The lowest found. A lower one may exist.", "stages": [{"repeated": "So it was repeated in ωB97X-V, which gave any structure and vibrations here.", "no_saddle_in_DFT": "On the potential the free reactants can fall together into an intermediate with both the old and the new bonds with no barrier. ωB97X-V single points at 18 places on that approach, from -2 to -104 kJ/mol over those molecules in their lowest spins (with the zero of the first run), rise by 10 kJ/mol, so there may be a barrier of up to about that, but a search from their top found no saddle of this reaction."}, {"no_barrier": "On the potential the free products can fall together into an intermediate with both the old and the new bonds with no barrier. ωB97X-D3(BJ) single points at 17 places on that approach, from +0 to -127 kJ/mol over those molecules in their lowest spins, show none over 4 kJ/mol, though one between two of them wouldn't show, and that functional and basis tend to bind more than ωB97M-V does."}], "lowest_complexes_found": [{"what": "an intermediate with both the old and the new bonds", "enthalpy_over_the_free_reactants_at_298_K_kJ_mol": {"ωB97M-V": -106.7, "PW6B95-D3(BJ)": -107.4, "PBE0-D3(BJ)": -101.1, "r²SCAN-D4": -105.1, "range": "6.3 kJ/mol, 6% of their mean size", "signs": "agree"}, "entropy_at_298_K_J_mol_K": -164.5, "parting": ["Mo–F 2.23 Å, order 0.27", "Al–Cl 2.29 Å, order 0.60"], "forming": ["Mo–Cl 2.47 Å, order 0.71", "Al–F 1.74 Å, order 0.73"], "charge_on_the_first_reactants_atoms_e": 0.06}, {"what": "the reactants' complex", "enthalpy_over_the_free_reactants_at_298_K_kJ_mol": {"ωB97M-V": -58.3, "PW6B95-D3(BJ)": -57.1, "PBE0-D3(BJ)": -52.8, "r²SCAN-D4": -54.3, "range": "5.5 kJ/mol, 10% of their mean size", "signs": "agree"}, "entropy_at_298_K_J_mol_K": -152.5, "parting": ["Mo–F 1.97 Å, order 0.49", "Al–Cl 2.10 Å, order 1.14"], "forming": ["Mo–Cl 3.83 Å, order 0.05", "Al–F 1.90 Å, order 0.41"], "charge_on_the_first_reactants_atoms_e": 0.28}]}], "rates": {"no_saddle": "The methods enter only by the reaction's free energy, so their agreement says nothing of the rate's error.", "°C": [100, 200, 300, 400], "log10_rate_constant_cm3_per_molecule_and_s": {"hard spheres": [-9.6, -9.6, -9.5, -9.5]}, "ωB97M-V_log10_chance_per_collision": [0.0, 0.0, 0.0, 0.0], "ωB97M-V_limited_at_300_°C_by": "the reactants' meeting, so this is only a ceiling, and the need to line up can make the real rate far lower"}, "doubts": ["Some of these results are doubtful; see the notes after them."], "notes_on_the_results": {"doubts": ["A stage of the singlet path has no saddle in DFT, and its rate takes that stage to be no bottleneck."]}, "run_times": ["search over shapes, conformers and spins, with the learned potential OrbMol-v2, 4 runs (4 to 6 atoms): 13 to 22 s each on 4 vCPUs (AMD EPYC, Intel Xeon).", "ωB97X-D3(BJ) relaxations and vibrations, and single points in four functionals, in PySCF, 2 runs (6 atoms): 175 to 208 s each on 8 vCPUs (AMD EPYC).", "ωB97X-D3(BJ) relaxations and vibrations, and single points in four functionals, in PySCF, 2 runs (4 atoms): 68 to 91 s each on 4 vCPUs (AMD EPYC).", "search for a reaction's path, with the learned potential OrbMol-v2 (10 atoms): 214 s on 16 vCPUs (AMD EPYC).", "ωB97X-D3(BJ) single points along a path, and a saddle search from its top, in PySCF (10 atoms): 4,738 s on 16 vCPUs (AMD EPYC).", "ωB97X-V single points along a path, and a saddle search from its top, in PySCF (10 atoms): 4,529 s on 32 vCPUs (AMD EPYC).", "ωB97X-D3(BJ) single points along a path, in PySCF (10 atoms): 335 s on 16 vCPUs (AMD EPYC).", "ωB97X-D3(BJ) relaxation of a complex, its vibrations, and single points in four functionals, in PySCF, 3 runs (10 atoms): 645 to 1,265 s each on 16 vCPUs (AMD EPYC, Intel Xeon).", "ωB97X-V relaxation of a complex, its vibrations, and single points in four functionals, in PySCF (10 atoms): 1,022 s on 32 vCPUs (AMD EPYC).", "CCSD(T) in a triple-zeta basis, and MP2 in that and a quadruple-zeta one, in PySCF, 2 runs (6 atoms): 485 to 752 s each on 8 vCPUs (AMD EPYC).", "CCSD(T) in a triple-zeta basis, and MP2 in that and a quadruple-zeta one, in PySCF, 2 runs (4 atoms): 62 to 81 s each on 4 vCPUs (AMD EPYC)."]}